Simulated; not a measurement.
{"formula": "Fe5NiSi2", "space_group": "P-4m2", "property": "Bader charges", "method": {"name": "r²SCAN, with Bader's analysis of the density", "program": "our DFT code", "known_error": "In our tests on over 100 crystals, our DFT code's and VASP's mean charges of an element differed by 0.01 e in the median, and by about 0.3 e at most, in perchlorates, where our DFT code's match a calculation with all the electrons."}, "notes": ["Sites are numbered by element in the order of the structure's list, and are given only where an element's atoms differ by 0.05 e or more.", "A Bader charge is not an oxidation state: in a salt it's usually smaller, and in an alloy it also counts how the atoms share the space.", "Our own script averages the atoms' charges, and gives any maximum of the density on a bond between two like atoms of a non-metal or metalloid to those atoms.", "Electrons between the atoms, as in an electride, count as an atom's unless the density has a maximum there.", "The remaining notes are on the crystal's structure and ground state.", "r²SCAN can give a metal moments that are too large, or that the real one lacks, and can choose the wrong order."], "values": {"mean_charges_e": {"Fe": 0.1, "Ni": -0.4, "Si": -0.05}, "charges_of_unlike_sites_e": {"Fe1": -0.05, "Fe2": 0.0, "Fe3": -0.07, "Fe4": 0.31}, "mean_basin_volumes_Å3": {"Fe": 10.5, "Ni": 11.3, "Si": 12.3}}, "structure": {"cell": {"a": 3.98, "c": 5.596}, "sites": [["Fe", "1a", 0, 0, 0], ["Fe", "1b", 0.5, 0.5, 0], ["Fe", "1c", 0.5, 0.5, 0.5], ["Fe", "2g", 0, 0.5, 0.244], ["Ni", "1d", 0, 0, 0.5], ["Si", "2g", 0, 0.5, 0.7456]], "relaxed_in": "r²SCAN", "starting_structure": "a guess, made by putting other elements into another crystal's structure, and relaxing or resizing it with learned potentials"}, "ground_state": {"method": "r²SCAN", "program": "our DFT code", "energy_above_hull_meV_per_atom": 0, "magnetic_order": "ferromagnetic"}, "run_times": {"this_property": ["Our DFT code, r²SCAN single point with Bader charges (8 atoms, 972 k-points, spin-polarised): 2.1 min on 4 vCPUs (AMD EPYC)."]}}